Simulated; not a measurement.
{"formula": "Ti3Mn2Ga6", "space_group": "Pmmn", "property": "orbital make-up of the electronic states", "method": {"name": "r²SCAN, with Löwdin's projections of the states", "program": "our DFT code", "known_error": "In our tests on 61 crystals, our DFT code and VASP agreed within 0.05 eV on a centre and 1 point on a share nine times in ten, but another choice of orbitals often changes a share by 10 to 60% of itself, and typically moves a centre by 0.1 eV, or by 0.3 for an early metal's d and 0.7 for a metal's p."}, "notes": ["Our DFT code projects the states on free atoms' orbitals, made orthogonal by Löwdin's method, and our own script averages over energy, so counts and shares are approximate.", "A shell's centre is the mean energy of the middle 80% of its filled states, over all its element's atoms, and its marks are the means around their 10% and 90% points. Its count includes its share of the bonds, so a formally empty shell has one too.", "Energies are from the Fermi level, and states are counted down to −12 eV, or −17 for Ti 3d, Ga 4s and Ga 4p. A shell may have gaps between its marks, so its centre is a mean and needn't be a level. Weight in a distant band can pull a mark far out, and the centre too.", "Densities of states are of both spins, and are converged to about 5%, except beside narrow peaks and in dips. Those at the Fermi level are averaged over about 0.1 eV, so beside a steep edge they take in its tail.", "The rest of the states lies in shells that aren't named, such as most elements' outer s, or in no orbital, as between the atoms. Most metals' empty p shells aren't projected on, so their neighbours' counts and shares take in part of that weight.", "The remaining notes are on the crystal's structure and ground state.", "A non-collinear magnetic order, of which none was calculated, may be lower.", "r²SCAN can give a metal moments that are too large, or that the real one lacks, and can choose the wrong order."], "caution": "The crystal's structure or ground state is in some doubt; see the notes after the results.", "values": {"filled_shells": {"Ti 3d": {"electrons_per_atom": 3.0, "centre_eV": -1.64, "lower_mark_eV": -4.9, "upper_mark_eV": -0.3}, "Mn 3d": {"electrons_per_atom": 5.7, "centre_eV": -2.63, "lower_mark_eV": -4.2, "upper_mark_eV": -0.7}, "Ga 4s": {"electrons_per_atom": 1.1, "centre_eV": -6.73, "lower_mark_eV": -10.1, "upper_mark_eV": -2.8}, "Ga 4p": {"electrons_per_atom": 2.3, "centre_eV": -3.47, "lower_mark_eV": -8.1, "upper_mark_eV": -0.9}}, "states_at_the_fermi_level_per_eV_per_atom": 0.5, "mean_states_per_eV_per_atom_in_ranges_from_the_fermi_level": {"−1.5 to 0 eV": 0.61, "−0.3 to 0 eV": 0.58, "0 to 0.3 eV": 0.46, "0 to 1.5 eV": 0.66}, "shares_at_the_fermi_level_percent": {"Ti 3d": 56, "Mn 3d": 22, "Ga 4p": 17, "Ga 4s": 2, "the rest": 3}, "states_at_the_fermi_level_per_eV_per_atom_of_its_element": {"Ti 3d": 1.02, "Mn 3d": 0.61, "Ga 4s": 0.016, "Ga 4p": 0.16}}, "structure": {"origin_choice": 2, "cell": {"a": 5.28, "b": 8.479, "c": 7.513}, "sites": [["Ti", "2a", 0.25, 0.25, 0.2167], ["Ti", "4e", 0.25, 0.5254, 0.6479], ["Mn", "4c", 0, 0, 0], ["Ga", "2a", 0.25, 0.25, 0.8626], ["Ga", "2b", 0.25, 0.75, 0.9106], ["Ga", "4e", 0.25, 0.5517, 0.2813], ["Ga", "4f", 0.0082, 0.25, 0.5301]], "relaxed_in": "r²SCAN", "starting_structure": "a guess, made by putting other elements into another crystal's structure, and relaxing or resizing it with learned potentials"}, "ground_state": {"method": "r²SCAN", "program": "our DFT code", "energy_above_hull_meV_per_atom": 7, "magnetic_order": "antiferromagnetic"}, "notes_on_the_results": {"notes": ["Within 1.5 eV of the Fermi level the density of states, per eV and atom and averaged over about 0.1 eV, is highest (1.06) at the upper end of that range. Within 1.5 eV of the Fermi level it is lowest (0.40) at +0.30 eV.", "The remaining notes are on the crystal's structure and ground state.", "In its magnetic order, a distortion shifts atoms by up to 0.06 Å, which is averaged out in the structure that is given."]}, "run_times": {"this_property": ["Our DFT code, r²SCAN single point with density of states (44 atoms, 100 k-points, 504-point k-mesh for the density of states, spin-polarised): 9.8 min on 16 vCPUs (AMD EPYC)."]}}